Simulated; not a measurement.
{"series": "The size of Tc on a site of Al in crystals with a gap, at the charge 0", "what_changes": "the host", "about": "These values are gathered from the members' own records, and the series may have further members that aren't given here. A pair of members is compared in the methods that have both. The methods disagree on it if two put it in opposite orders, each by more than any stated margin, and it's otherwise too close to tell if one is within that margin. Signs are counted likewise. A percentage is null where the mean size is within the margin. Agreement between methods doesn't show that they're right.", "quantities": [{"quantity": "the relaxation volume, in Å³", "methods_and_checks": ["Plane-wave PAW DFT, from supercells' stresses, with each method on its own lattice. Against measurements, and as a share of their mean size, HSE06 missed the volumes of 12 dopants in Si, Ge, GaAs and diamond by 20% on average, the pressure shifts of 16 levels in Si, Ge, GaAs and InP by 19%, and the traceless dipoles of 6 defects in Si and diamond by 26%, with every clear sign right. Most of those levels' shifts are largely the band's own. No other host was checked, and so no oxide or nitride."], "members": [{"member": "wurtzite AlN", "HSE06": 4.1, "DD-r²SCAN": 4.5, "r²SCAN": 4.3}, {"member": "α-Al2O3", "HSE06": 7.6, "DD-r²SCAN": 7.8, "r²SCAN": 7.8}], "agreement": {"margin": 0.7, "all methods": {"on_each_member's_sign": {"agree": 2, "disagree": 0}, "on_each_pair's_order": {"agree": 1, "disagree": 0}}, "DD-r²SCAN against HSE06": {"on_each_member's_sign": {"agree": 2, "disagree": 0}, "on_each_pair's_order": {"agree": 1, "disagree": 0}, "mean_difference": 0.3, "mean_absolute_difference_as_percent_of_the_mean_size": 5.1, "mean_absolute_difference_in_changes_between_members_as_percent_of_their_mean_size": 5.7}, "r²SCAN against HSE06": {"on_each_member's_sign": {"agree": 2, "disagree": 0}, "on_each_pair's_order": {"agree": 1, "disagree": 0}, "mean_difference": 0.2, "mean_absolute_difference_as_percent_of_the_mean_size": 3.4, "mean_absolute_difference_in_changes_between_members_as_percent_of_their_mean_size": 0.0}}}]}